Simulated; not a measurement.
{"property": "local vibrational modes of a defect", "host": "wurtzite GaN", "formula": "GaN", "defect": "N on a site of Ga", "symbol": "N_Ga", "charge": "+1", "space_group_of_the_host": "P6_3mc", "series": ["Local modes of an atom on a site of Ga in wurtzite GaN", "Local modes of N_Ga in wurtzite GaN, by charge", "Local modes of N_Ga(+1) across hosts"], "method": "Every value is calculated by DFT, and not measured, in the plane-wave PAW program VASP 6.6.1, and is in the meta-GGA r²SCAN unless it's under another method's name. The cell has 72 sites, on the lattice of r²SCAN in our DFT code, with one mean-value k-point, a cutoff of 500 eV and the PAW files Ga_d_GW and N_GW_new. Its charge has a uniform background, and its forces no correction for that. Each run began with a rough one in PBEsol, from neutral atoms, whose mismatch in charge can set off a BRMIX warning there. The form and spin that it starts from were the lowest at this charge in HSE06, in a search of many sites, shapes and spins in our DFT code, in which this charge is stable for some Fermi levels. That leaves out states whose carrier spreads into the host's bands. Such a search misses a lower form in about 4% of cases. r²SCAN relaxed that start, and moved the light atom (N#1) by ±0.02 Å along three axes. The other force constants began as the perfect supercell's in r²SCAN, with guessed springs for new bonds. Those that a local mode needs were then calculated, by further moves along it, until at least 95% of it lay along calculated moves. That analysis is by our own code. To compare methods, the screened hybrid HSE06 and the GGAs PBEsol and RPBE were each set to relax the defect in that cell, and to move it there along the highest of those modes, up to three (only the highest of a degenerate set), allowing for a small change in their shape. As a check, r²SCAN did the same in a larger cell, of 156 sites. All keep that one lattice. Each method's own would change its values. There is no dispersion term, spin–orbit coupling, temperature or zero-point expansion of the lattice.", "lab_check": "For modes of heavier atoms, r²SCAN passed a check against 45 measured lines in semiconductors, with none in an oxide. It found no mode for one. Its harmonic values of the rest were 2.0% off on average and 9% at worst, and its changes between defects in one host were 8% off, with the right sign in 269 of the 270 that were over 3%. HSE06 was about 2% off, and PBEsol and RPBE 3 to 4% too low. Over both H and heavier atoms, 45 isotope shifts were 4.6% off. Most of the measured lines were read in abstracts, reviews and tables, and no mode in a gap of the host's bands was among them.", "known_error": "In 95 defects in oxides, nitrides and other crystals with wide gaps, a cell of about twice this size changed local modes by 0.5% on average and 2.6% at most, but for one that relaxed otherwise. A 2×2×2 k-mesh changed those of about 120 defects by 0.2% on average and 3% at most. Harder PAW files at 950 eV changed 115 defects' modes by 0.5% on average and 7% at most. Moving every atom changed three defects' by at most 0.2%. A mode near a band's edge can count as local in one cell and not in another, and one can be missed if it's weakly localised, above all in a gap, or if it lies mostly on a displaced neighbour. Under 1,000 cm⁻¹ HSE06's values, which come from its forces, are now and then rough. ", "definitions": "A local mode here lies outside the perfect crystal's phonon bands (over 1% above their top, or in a gap and 2.5% clear of them), and has at least 30% of its kinetic energy on the light atoms and their neighbours. The defect's other atoms may have modes of their own, which are given apart, and only where they were calculated and lie over 2% above the bands. The point group is that of the atoms within about 3 Å of the defect, to 0.05 Å. Modes that it makes degenerate are given as one, at their mean, since the cell's shape and its k-points can split them, and can lower the point group too. Wavenumbers are harmonic unless they're called anharmonic, and are for each element's commonest isotope. Whether a mode shows in infrared absorption or Raman scattering isn't calculated. A light atom's force constants and own wavenumbers are with every other atom held, along its three principal axes, and aren't lines of a spectrum. Its quartiles are those of the wavenumbers among which its kinetic energy along that axis is shared once all atoms move. Inside the host's bands these are rough, since they rest mostly on the perfect crystal's force constants, and are no sharp lines. A small v is a vacancy.", "notes": ["HSE06 has no value for a mode that may mix strongly with others in that method, or that it found unstable.", "PBEsol has no value for a mode that may mix strongly with others in that method, or that it found unstable.", "r²SCAN in the larger cell has no value for a mode that may mix strongly with others in that method, or that it found unstable."], "structure_in_r²SCAN": {"shape": "One N lies 0.31 Å from a 4-fold site of Ga, with 3 N at 1.48 to 1.51 Å.", "point_group": "C3v", "atoms_Å": {"N#1": "0.000 0.000 0.000", "N#2": "-1.246 -0.722 -0.352", "N#3": "1.255 -0.718 -0.352", "N#4": "0.000 1.464 -0.354", "N#5": "-0.002 0.010 2.448"}, "largest_force_left_eV/Å": 0.005}, "electrons_in_r²SCAN": {"net_spin_μB": 1, "moments_in_the_atoms'_spheres_μB": {"N#1": 0.36, "N#5": 0.28}, "least_gap_within_one_spin_at_the_k_point_eV": 1.49, "energies_of_other_net_spins_above_it_unrelaxed_eV": {"3 μB": 2.79}}, "top_of_the_host's_phonon_bands_in_r²SCAN": "742 cm⁻¹, from the force constants of a perfect cell of 156 sites. Those lack the long-range field of the longest longitudinal optical waves, which may lie higher, or in a gap. Without that field a gap among the optical bands can also close, and a mode in it then isn't listed.", "local_modes": [{"r²SCAN_wavenumber_cm⁻¹": 772, "degeneracy": 2, "split_in_this_cell_into_cm⁻¹": [776, 769], "lies": "4% above the host's phonon bands, but so near them that the longest longitudinal optical waves, which the cell lacks, may reach it", "shares_of_its_kinetic_energy": {"N#1": 0.44, "N#2": 0.11, "N#3": 0.11, "N#4": 0.09, "N#5": 0.06}, "isotopes_in_r²SCAN": [{"change": "¹⁵N in place of ¹⁴N at N#1", "wavenumber_cm⁻¹": 762, "shift_cm⁻¹": -10.6}], "by_method_cm⁻¹": {"r²SCAN": 776, "HSE06": 879, "PBEsol": 790, "RPBE": 769, "r²SCAN in the larger cell": 772}, "methods'_range_as_%_of_their_mean": 13.7}, {"r²SCAN_wavenumber_cm⁻¹": 512, "degeneracy": "unclear, as this cell splits it from a partner, or mixes it with another mode, or its partner was missed", "lies": "in the gap between the host's phonon bands, from 342 to 538 cm⁻¹", "motion": "It mainly stretches N#4–N#1.", "shares_of_its_kinetic_energy": {"N#4": 0.33, "N#1": 0.15, "N#3": 0.14, "N#2": 0.14}, "moves_for_a_longest_of_1": {"N#1": "-0.01 -0.65 0.19", "N#2": "0.31 -0.25 -0.50", "N#3": "-0.32 -0.31 -0.47", "N#4": "0.00 1.00 0.02", "N#5": "0.01 -0.03 0.18"}, "changes_of_bonds_with_those_moves": {"N#1–N#2": -0.3, "N#1–N#3": -0.27, "N#1–N#4": 1.64}, "isotopes_in_r²SCAN": [{"change": "¹⁵N in place of ¹⁴N at N#1", "wavenumber_cm⁻¹": 509, "shift_cm⁻¹": -2.8}, {"change": "¹⁵N in place of ¹⁴N at N#4", "wavenumber_cm⁻¹": 506, "shift_cm⁻¹": -6.1}], "by_method_cm⁻¹": {"r²SCAN": 512, "RPBE": 517}, "methods'_range_as_%_of_their_mean": 1.0}, {"r²SCAN_wavenumber_cm⁻¹": 464, "degeneracy": 1, "lies": "in the gap between the host's phonon bands, from 342 to 538 cm⁻¹", "motion": "It's mostly a motion of other atoms, with under a tenth of its kinetic energy on N#1.", "shares_of_its_kinetic_energy": {"N#2": 0.32, "N#3": 0.32, "N#4": 0.31}, "moves_for_a_longest_of_1": {"N#2": "-0.48 0.88 -0.04", "N#3": "-0.44 -0.89 0.02", "N#4": "0.98 -0.04 0.01", "N#5": "-0.01 0.00 -0.06"}, "by_method_cm⁻¹": {"r²SCAN": 464, "HSE06": 452, "PBEsol": 444, "RPBE": 460, "r²SCAN in the larger cell": 469}, "methods'_range_as_%_of_their_mean": 4.5}, {"r²SCAN_wavenumber_cm⁻¹": 398, "degeneracy": 1, "lies": "in the gap between the host's phonon bands, from 342 to 538 cm⁻¹", "shares_of_its_kinetic_energy": {"N#1": 0.34, "N#5": 0.28, "N#4": 0.05, "N#2": 0.05, "N#3": 0.04}, "moves_for_a_longest_of_1": {"N#1": "0.01 -0.05 1.00", "N#2": "-0.10 -0.08 0.34", "N#3": "0.13 -0.09 0.31", "N#4": "0.01 0.24 0.32", "N#5": "0.00 0.00 -0.90"}, "changes_of_bonds_with_those_moves": {"N#1–N#2": 0.27, "N#1–N#3": 0.29, "N#1–N#4": 0.43}, "direction_of_N#1's_move": "3° from the c axis", "isotopes_in_r²SCAN": [{"change": "¹⁵N in place of ¹⁴N at N#1", "wavenumber_cm⁻¹": 393, "shift_cm⁻¹": -5.0}, {"change": "¹⁵N in place of ¹⁴N at N#5", "wavenumber_cm⁻¹": 394, "shift_cm⁻¹": -4.7}]}, {"r²SCAN_wavenumber_cm⁻¹": 354, "degeneracy": 2, "split_in_this_cell_into_cm⁻¹": [356, 352], "lies": "in the gap between the host's phonon bands, from 342 to 538 cm⁻¹", "shares_of_its_kinetic_energy": {"N#2": 0.2, "N#3": 0.19, "N#4": 0.18, "N#1": 0.17}, "isotopes_in_r²SCAN": [{"change": "¹⁵N in place of ¹⁴N at N#1", "wavenumber_cm⁻¹": 352, "shift_cm⁻¹": -2.1}]}], "light_atoms_in_r²SCAN": [{"atom": "N#1", "neighbours_Å": {"N#2": 1.482, "N#3": 1.488, "N#4": 1.506}, "principal_axes": [{"axis": "-1.00 -0.06 -0.01", "force_constant_eV/Å²": 21.5, "own_wavenumber_cm⁻¹": 646, "quartiles_cm⁻¹": [360, 740, 780]}, {"axis": "-0.06 1.00 0.05", "force_constant_eV/Å²": 20.0, "own_wavenumber_cm⁻¹": 624, "quartiles_cm⁻¹": [360, 670, 770]}, {"axis": "-0.01 -0.05 1.00", "force_constant_eV/Å²": 11.6, "own_wavenumber_cm⁻¹": 474, "quartiles_cm⁻¹": [400, 400, 560]}]}], "bonds_by_method_Å": {"mean from N#1 to N#2, N#3 and N#4": {"r²SCAN": 1.492, "HSE06": 1.444, "PBEsol": 1.47, "RPBE": 1.488, "r²SCAN in the larger cell": 1.495}}, "host_crystal": {"primitive_cell_Å": ["3.1839 0.0000 0.0000", "-1.5920 2.7574 0.0000", "0.0000 0.0000 5.1846"], "supercell_matrices": {"72 sites": [[-2, 1, 1], [2, -1, 1], [3, 3, 1]]}}, "run_times": ["r²SCAN relaxation, force constants and local modes, in VASP, in the small cell (72 atoms): 10,810 s on 16 vCPUs (AMD EPYC).", "HSE06 relaxation and displacements, in VASP, in the small cell (72 atoms): 7,557 s on 32 vCPUs (AMD EPYC).", "PBEsol relaxation and displacements, in VASP, in the small cell (72 atoms): 1,254 s on 16 vCPUs (AMD EPYC).", "RPBE relaxation and displacements, in VASP, in the small cell (72 atoms): 1,074 s on 16 vCPUs (AMD EPYC).", "r²SCAN relaxation and displacements, in VASP, in the main cell (156 atoms): 5,359 s on 32 vCPUs (Intel Xeon).", "r²SCAN single point at another spin, in VASP, in the small cell (72 atoms): 198 s on 16 vCPUs (AMD EPYC)."]}